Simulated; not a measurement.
{"material": "Cmcm SnSe(010) on I4/mmm K₂UO₄(001)", "family": "junctions of semiconductors and insulators", "design": {"substrate": "K2UO4", "film": "SnSe Cmcm", "fit": 1}, "method": "One abrupt interface between two stoichiometric slabs in vacuum, at 0 K, with the film strained to the substrate. Indices are on the axes of each space group's standard setting. Each crystal was relaxed beforehand in r²SCAN+rVV10 in VASP. The learned potential PET-MAD ranked its faces and endings, and with D3 chose the arrangement, and but for magnetic metals and some other magnets set the film's thinning and inner displacements and each slab's far face, which DFT holds as they are. r²SCAN+rVV10 in our DFT code (PAW, 480 eV, dipole correction) relaxed up to 6 Å on each side of the interface, and the same atoms of each slab alone, for up to three pairs of endings. The values are those of the pair with the highest work of separation less the cost of its two cuts, which is the potential's less what the bare slabs gain in DFT. Band edges are those of the unstrained bulk crystals in HSE06, plus any spin–orbit shift from r²SCAN in VASP, lined up by the atoms' potentials in each slab's middle, and followed to the interface along any field there.", "check_against_measurements": {"summary": "The valence offsets were compared with published measurements on 103 pairs, whatever face was measured, and the conduction offsets on 40, many of them derived from measured gaps. They were 0.91 and 0.93 eV off (root mean square). Half of the valence offsets were within 0.38 eV, but 19 missed by over 1 eV, and the worst by 3.9 eV. Sorted afterwards, those with a face that is said to be made neutral by a partly filled plane, or with a warning of a field, did no better than predicting no change, and those with a gap of over 6 eV were about 1.2 eV off. The work and the dipole are unchecked. About a fifth of the library was added after this comparison: most of its magnets, ordered alloys and semimetals, every crystal of over 24 atoms, and those with Pr, Nd or a noble gas.", "properties": {"valence offset": {"bar": "missed, with a mean error in a change of 0.92 eV, against a bar of 0.35 and 1.76 for predicting no change", "least_change_taken_as_resolved": "0.95 eV"}, "conduction offset": {"bar": "missed, with a mean error in a change of 0.70 eV, against a bar of 0.35 and 1.42 for predicting no change", "least_change_taken_as_resolved": "0.95 eV"}}}, "known_limit": "Our DFT code often warns that a k-mesh, which is shifted off Γ, lacks the crystal's symmetry. For 107 bulk crystals with that warning, the HSE06 gaps were within 0.1 eV of VASP's. Its effect on the slabs is untested.", "warnings": ["Nothing tests how far the two crystals would react in time, or whether this interface could be grown. Other faces, endings or oxygen contents can give very different values."], "substrate": {"formula": "K2UO4", "space_group": "I4/mmm", "lattice_lengths_A": [4.313, 4.313, 13.158], "face": "(001)", "cells_in_the_ending": 1, "outer_planes_before_relaxing": "KO, UO₂ at 2.0 Å", "on_the_relaxed_bare_face": "each element's outermost atom lies at a depth of 0.0 Å for K, 0.0 Å for O and 2.0 Å for U", "hse06_gap_eV": 3.28, "r2scan_rvv10_gap_without_spin_orbit_coupling_eV": 2.23, "spin_orbit_coupling_included": true, "bare_ionisation_energy_eV": 4.69, "bare_electron_affinity_eV": 1.41}, "film": {"formula": "SnSe", "space_group": "Cmcm", "lattice_lengths_A": [4.255, 11.738, 4.228], "face": "(010)", "cells_in_the_ending": 1, "outer_planes_before_relaxing": "SnSe, SnSe at 2.8 Å", "on_the_relaxed_bare_face": "each element's outermost atom lies at a depth of 0.0 Å for Sn and 0.2 Å for Se", "note": "The lattice lengths are the unstrained crystal's, and the bare levels the strained film's.", "hse06_gap_eV": 0.49, "r2scan_rvv10_gap_without_spin_orbit_coupling_eV": 0.32, "spin_orbit_coupling_included": true, "bare_ionisation_energy_eV": 4.49, "bare_electron_affinity_eV": 4.0}, "fit": "1 cell of SnSe(010) on 1 of K₂UO₄(001), with [100] along [010], in 18.6 Å² and 37 atoms; the film is strained by +2.0% and +1.4% in the plane and −0.4% along its normal", "values": {"valence_offset_eV": 1.43, "conduction_offset_eV": -1.36, "work_of_separation_J_per_m2": 0.41, "shortest_distance_across_A": 2.97, "interface_dipole_eV": 1.23, "alignment": "straddling (type I), with the lower conduction edge in SnSe and the higher valence edge in SnSe"}, "standard_errors": {}, "definitions": {"valence_offset_eV": "The film's valence edge less the substrate's.", "conduction_offset_eV": "The film's conduction edge less the substrate's.", "work_of_separation_J_per_m2": "The energy to part the interface into two relaxed slabs, with the film still strained.", "shortest_distance_across_A": "The shortest distance between an atom of the substrate and one of the film.", "interface_dipole_eV": "How far joining raises the film's levels against the substrate's, from where a common vacuum level puts them."}, "search": ["the learned potential PET-MAD, with D3's dispersion, relaxed 32 placings, and has a work of separation of 0.45 J/m² for this one", "K₂UO₄ ends, before relaxing and in one cell of its face, in KO, UO₂ at 2.0 Å", "SnSe ends, before relaxing and in one cell of its face, in SnSe, SnSe at 2.8 Å"], "other_endings": [], "bonding": "shortest distance across 2.97 Å (Sn–O, the film's atom first); contacts within 1.17 times their covalent radii and 0.7 Å of both atoms' shortest: Se–K 5.4 per nm² at 3.32 Å", "structure": {"cell_A": [[4.313, 0.0, 0.0], [0.0, 4.313, 0.0], [0.0, 0.0, 53.76]], "symbols": "K O U O O O K K O U O O O K K O U O O O K Sn Se Se Sn Sn Se Se Sn Sn Se Se Sn Sn Se Se Sn", "substrate_atoms": 21, "positions_from_the_learned_potential_A": [[2.15, 2.16, 6.68], [4.31, 0.01, 6.73], [4.31, 0.0, 8.65], [2.15, 0.0, 8.63], [4.3, 2.16, 8.64], [4.31, 0.0, 10.57], [2.16, 2.16, 10.64], [4.31, 4.31, 13.19], [2.16, 2.16, 13.25], [2.16, 2.16, 15.19], [4.31, 2.16, 15.19], [2.16, 4.31, 15.19], [2.16, 2.16, 17.12], [0.0, 0.0, 17.18], [2.16, 2.14, 19.74], [4.31, 4.3, 19.79], [0.0, 4.29, 21.72], [2.16, 4.29, 21.72], [4.31, 2.14, 21.72], [0.01, 4.3, 23.64], [2.14, 2.13, 23.71], [2.34, 2.0, 47.08], [0.47, 4.18, 46.85], [2.62, 2.03, 44.39], [0.15, 4.17, 44.16], [0.61, 2.1, 41.19], [2.77, 4.26, 40.98], [0.61, 2.1, 38.5], [2.77, 4.26, 38.29], [2.77, 2.1, 35.34], [0.62, 4.26, 35.13], [2.77, 2.1, 32.65], [0.62, 4.26, 32.44], [1.15, 2.13, 29.51], [2.97, 4.28, 29.24], [0.77, 2.13, 26.77], [3.3, 4.29, 26.54]], "relaxed_positions_A": [[2.15, 2.16, 6.68], [4.31, 0.01, 6.73], [4.31, 0.0, 8.65], [2.15, 0.0, 8.63], [4.3, 2.16, 8.64], [4.31, 0.0, 10.57], [2.16, 2.16, 10.64], [4.31, 4.31, 13.19], [2.16, 2.16, 13.25], [2.16, 2.16, 15.19], [4.31, 2.16, 15.19], [2.16, 4.31, 15.19], [2.16, 2.16, 17.12], [0.0, 0.0, 17.18], [2.14, 2.14, 19.77], [4.3, 4.3, 19.83], [-0.02, 4.3, 21.76], [2.14, 4.3, 21.77], [4.3, 2.14, 21.76], [-0.01, 4.3, 23.69], [2.12, 2.14, 23.72], [2.45, 2.03, 47.03], [0.58, 4.2, 46.8], [2.73, 2.05, 44.33], [0.26, 4.2, 44.11], [0.72, 2.12, 41.14], [2.88, 4.28, 40.93], [0.72, 2.13, 38.44], [2.88, 4.28, 38.23], [2.88, 2.12, 35.29], [0.73, 4.28, 35.08], [2.88, 2.13, 32.6], [0.73, 4.28, 32.39], [1.15, 2.13, 29.47], [2.99, 4.29, 29.21], [0.79, 2.13, 26.76], [3.32, 4.29, 26.49]], "largest_force_eV_per_A": 0.008}, "run_times": ["structure search with the learned potential PET-MAD and D3 (37 atoms): 122 s on 16 vCPUs (AMD EPYC).", "r²SCAN+rVV10 potentials and edges of a bulk crystal in our DFT code (7 atoms): 7 s on 16 vCPUs (AMD EPYC).", "HSE06 band edges of a bulk crystal in our DFT code (7 atoms): 39 s on 16 vCPUs (AMD EPYC).", "r²SCAN+rVV10 potentials and edges of a bulk crystal in our DFT code (4 atoms): 6 s on 16 vCPUs (AMD EPYC).", "HSE06 band edges of a bulk crystal in our DFT code (4 atoms): 9 s on 16 vCPUs (AMD EPYC).", "r²SCAN+rVV10 relaxation of a slab in our DFT code, 2 runs (21 to 37 atoms): 36 to 748 s each on 16 vCPUs (AMD EPYC, Intel Xeon).", "r²SCAN+rVV10 single point of a slab in our DFT code, 2 runs (21 to 37 atoms): 32 to 143 s each on 16 vCPUs (AMD EPYC).", "r²SCAN+rVV10 relaxation of a slab in our DFT code (16 atoms): 23 s on 16 vCPUs (Intel Xeon).", "r²SCAN+rVV10 single point of a slab in our DFT code (16 atoms): 20 s on 16 vCPUs (Intel Xeon)."]}